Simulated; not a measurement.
{"material": "amorphous Si₈₇Sr₁₃ oxynitride with 22% N", "family": "silicate, aluminate and oxynitride glasses", "design": {"Al": 0, "Mg": 0, "Sr": 13, "La": 0, "Y": 0, "Sc": 0, "Ta": 0, "Ti": 0, "nitrogen": 22}, "nominal_atomic_percent": {"Si": 32.41, "Sr": 4.84, "O": 48.95, "N": 13.8}, "method": "One small cell of this glass, which a learned potential quenched from the melt. r²SCAN in the DFT code relaxed the atoms without spin, in a cell whose volume the potential had set, and HSE06 was run on the result. A gap lies between a cell's highest filled and lowest empty levels at Γ, so tail and defect states count. The formation energy is from the elements' crystals and O₂ and N₂ molecules, with no correction. The quench is many orders of magnitude faster than any real melt's, and the glass has no hydrogen or pores, so a deposited film may be denser or lighter. This composition may crystallise, unmix or lose nitrogen when it is really melted.", "check_against_measurements": "None of these values has been checked against measurements.", "atoms_in_the_cell": {"N": 12, "O": 40, "Si": 27, "Sr": 4}, "shows_crystalline_order": false, "formation_energy_ev_per_atom": -2.51, "r2scan_gap_ev": 3.579, "hse06_gap_ev": 4.512, "relaxation": {"converged": true, "steps": 8, "energy_change_ev": -0.085, "largest_force_left_ev_per_angstrom": 0.048}, "structure_from_the_learned_potential": {"cubic_cell_side_angstrom": 10.496, "positions_angstrom": {"N": [[4.839, 9.989, 5.413], [0.088, 4.531, 3.132], [7.461, 0.088, 4.36], [0.082, 3.552, 6.0], [5.482, 3.881, 6.633], [2.406, 8.345, 9.388], [2.894, 9.712, 6.929], [7.897, 3.892, 9.973], [5.978, 5.491, 0.962], [2.241, 0.323, 4.378], [2.96, 7.921, 4.585], [1.987, 3.144, 3.735]], "O": [[6.56, 6.233, 6.088], [2.517, 5.271, 1.803], [8.595, 7.806, 6.494], [0.525, 0.947, 2.25], [8.209, 4.523, 7.028], [5.517, 10.076, 8.245], [0.038, 9.154, 3.342], [8.99, 8.858, 8.923], [0.473, 8.514, 7.301], [4.921, 0.301, 0.334], [6.701, 8.983, 10.204], [8.85, 8.965, 1.095], [3.912, 5.412, 5.069], [6.706, 8.055, 4.372], [6.328, 2.851, 1.368], [1.655, 2.98, 1.038], [3.073, 3.638, 8.152], [8.13, 6.73, 10.165], [5.403, 2.981, 9.26], [4.187, 2.531, 4.824], [7.995, 4.653, 2.583], [0.089, 4.589, 9.342], [2.503, 6.91, 7.09], [9.03, 10.381, 6.754], [8.751, 6.171, 4.565], [1.397, 5.613, 5.196], [9.64, 6.868, 2.274], [0.834, 8.433, 0.966], [9.968, 2.169, 0.083], [8.171, 2.16, 5.873], [3.768, 1.317, 2.455], [10.118, 0.854, 4.718], [9.49, 2.529, 8.157], [4.177, 1.526, 7.344], [6.336, 5.621, 8.644], [1.529, 0.396, 10.418], [5.299, 9.604, 2.817], [3.15, 9.338, 1.411], [7.106, 1.152, 9.852], [5.641, 4.339, 3.584]], "Si": [[6.145, 9.66, 4.291], [2.12, 8.426, 7.775], [9.23, 5.548, 3.093], [4.828, 4.034, 4.998], [1.586, 4.068, 2.306], [9.512, 3.407, 9.577], [1.998, 9.27, 0.198], [8.178, 8.349, 10.246], [3.154, 9.474, 5.165], [9.11, 3.165, 6.685], [6.637, 5.027, 7.165], [0.625, 0.16, 3.673], [2.75, 6.525, 5.465], [7.648, 7.127, 5.311], [6.677, 2.688, 10.261], [3.067, 1.822, 3.849], [6.063, 10.39, 9.757], [0.793, 1.595, 0.81], [4.318, 10.43, 1.792], [4.489, 10.441, 7.042], [7.055, 5.471, 10.142], [6.454, 4.336, 2.112], [10.094, 8.37, 1.972], [4.54, 3.056, 7.868], [9.38, 8.962, 7.376], [8.593, 0.67, 5.332], [0.839, 4.116, 4.642]], "Sr": [[2.49, 5.274, 9.838], [10.382, 5.913, 7.178], [4.294, 6.904, 2.559], [1.525, 1.773, 7.338]]}}, "structure_relaxed_by_dft": {"cubic_cell_side_angstrom": 10.496, "positions_angstrom": {"N": [[4.846, 9.985, 5.413], [0.1, 4.539, 3.148], [7.493, 0.052, 4.348], [0.092, 3.551, 6.026], [5.483, 3.885, 6.63], [2.4, 8.367, 9.389], [2.893, 9.707, 6.922], [7.895, 3.893, 9.984], [5.983, 5.479, 0.966], [2.258, 0.305, 4.348], [2.961, 7.907, 4.601], [2.006, 3.159, 3.732]], "O": [[6.569, 6.233, 6.099], [2.498, 5.292, 1.803], [8.598, 7.814, 6.457], [0.529, 0.945, 2.26], [8.214, 4.507, 7.053], [5.502, 10.084, 8.255], [0.021, 9.155, 3.338], [8.988, 8.824, 8.9], [0.473, 8.519, 7.286], [4.934, 0.297, 0.34], [6.705, 8.98, 10.2], [8.862, 8.958, 1.076], [3.89, 5.389, 5.081], [6.655, 8.033, 4.362], [6.329, 2.834, 1.371], [1.641, 2.991, 1.039], [3.079, 3.658, 8.139], [8.132, 6.726, 10.171], [5.4, 2.982, 9.254], [4.201, 2.523, 4.811], [8.01, 4.638, 2.545], [0.076, 4.603, 9.361], [2.479, 6.907, 7.112], [9.044, 10.391, 6.761], [8.719, 6.174, 4.532], [1.396, 5.603, 5.213], [9.647, 6.853, 2.239], [0.851, 8.436, 0.98], [9.968, 2.172, 0.084], [8.174, 2.153, 5.873], [3.788, 1.34, 2.451], [10.135, 0.853, 4.726], [9.505, 2.533, 8.159], [4.154, 1.528, 7.336], [6.344, 5.614, 8.646], [1.519, 0.415, 10.414], [5.287, 9.609, 2.817], [3.143, 9.375, 1.414], [7.102, 1.156, 9.837], [5.637, 4.357, 3.575]], "Si": [[6.152, 9.661, 4.282], [2.114, 8.436, 7.775], [9.23, 5.541, 3.08], [4.831, 4.029, 4.993], [1.585, 4.073, 2.305], [9.507, 3.408, 9.582], [1.992, 9.289, 0.207], [8.186, 8.344, 10.233], [3.164, 9.47, 5.156], [9.11, 3.153, 6.687], [6.642, 5.026, 7.167], [0.623, 0.151, 3.671], [2.737, 6.515, 5.484], [7.634, 7.134, 5.291], [6.675, 2.684, 10.263], [3.07, 1.82, 3.847], [6.069, 10.391, 9.756], [0.787, 1.602, 0.822], [4.322, 10.446, 1.795], [4.489, 10.444, 7.041], [7.056, 5.473, 10.149], [6.464, 4.321, 2.107], [10.092, 8.37, 1.968], [4.541, 3.05, 7.861], [9.383, 8.957, 7.345], [8.605, 0.668, 5.327], [0.843, 4.105, 4.65]], "Sr": [[2.46, 5.308, 9.844], [10.388, 5.913, 7.205], [4.296, 6.881, 2.584], [1.518, 1.81, 7.435]]}}, "run_times": ["a learned potential's quench at 7 K/ps in LAMMPS, 4 melts to a run, 4 runs (395 to 405 atoms): 3,118 to 4,052 s each on 4 vCPUs (AMD EPYC, Intel Xeon).", "a learned potential's quench of 6 small cells in LAMMPS (83 atoms): 206 s on 4 vCPUs (AMD EPYC).", "r²SCAN relaxation, 6 runs (78 to 83 atoms): 24 to 62 s each on 16 vCPUs (AMD EPYC, Intel Xeon).", "r²SCAN single point, 6 runs (78 to 83 atoms): 6 to 9 s each on 16 vCPUs (AMD EPYC, Intel Xeon).", "HSE06 single point, 6 runs (78 to 83 atoms): 11 to 18 s each on 16 vCPUs (AMD EPYC)."]}